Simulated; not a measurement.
{"subject": "a clean grain boundary", "material": "NiSi (MnP type)", "boundary": "(213) twin boundary", "method": "Plane-wave PAW DFT in our DFT code, at 0 K, without vibrations or spin–orbit coupling. The cell is a periodic bicrystal of 144 atoms, with two equivalent boundaries about 12 Å apart. r²SCAN relaxed its atoms (to 0.01 eV/Å, from a shaken start in place of the program's test for saddles) and its third vector, with the other two held at r²SCAN's bulk lattice. The boundary's energy is the bicrystal's excess over the perfect crystal, on the same k-points in the plane. The work of separation is the energy to part one boundary into two faces in the same repeat, so it has no plastic work and no larger reconstruction. The faces are as the cut leaves them, and may keep part of the boundary. r²SCAN relaxed the faces on a coarser mesh, and their energy is on the bicrystal's. The values in PBEsol and RPBE are single points on r²SCAN's structures, scaled evenly to each method's own bulk volume. The bicrystal's mesh has 46 k-points, a Gaussian smearing of 0.15 eV is extrapolated to none, and the smooth cutoff's middle is 480 eV in r²SCAN, 450 eV in PBEsol and 450 eV in RPBE. The search for lower electronic states was on for these energies.", "search": "Potentials only proposed the structures. 2,114 trials, many with annealing, varied the grains' slide and the boundary's number of atoms, in one coincidence cell alone, at the crystal's own composition. Most ran on the learned potential NEP89, and the learned potential PET-MAD ranked the best. The first two searches, which were independent, ended on the same energy. No other form came close on the potential, and r²SCAN relaxed this one. The cut is the weakest that the potential found among 132 flat and wavy ones, with the two weakest compared in r²SCAN.", "lab_check": "Our energies of conducting compounds' boundaries have no lab check, as we found no usable measurement.", "our_tests": "These are of samples from all our crystals. Of 62 boundaries searched again, about three times as long and from other seeds, 4 fell by 3 to 5% in energy and no other by over 1%. In 30, grains 1.7 times as thick changed the energy by 1.3% on average (at most 6.5%), and the excess volume by 0.03 Å (10% of its mean). Relaxing 13 again, with no symmetry and the program's own tolerances and test for saddles, left 12 within 0.5%, while one grain of the other transformed. On six, VASP's r²SCAN was within 3% of our DFT code's in the work of separation, and in the energy within 4%, or 0.003 J/m² for a twin of 0.02.", "doubts": ["Its work of separation is an upper bound, as a larger repeat or a further search may find a weaker cut."], "geometry": {"relation": "The upper grain is the lower one turned by 180° about the boundary's normal.", "disorientation_deg": 85, "lower_grain's_directions": {"x": "[11-1]"}, "r²SCAN_lattice_constants_A": [5.111, 3.345, 5.569], "space_group": "Pnma", "in_series": ["twins by 180° about the boundary's normal"]}, "boundary_energy_J_m2": {"r²SCAN": 0.799, "PBEsol": 0.76, "RPBE": 0.669}, "work_of_separation_J_m2": {"r²SCAN": 3.03, "PBEsol": 3.36, "RPBE": 2.45}, "agreement": "The methods agree on the sign of the boundary's energy, and span 16% of r²SCAN's value. The methods agree on the sign of the work of separation, and span 30% of r²SCAN's value.", "r²SCAN_form": {"about": "A bond joins unlike atoms within 2.94 Å, so any between like atoms go uncounted. An atom is disturbed if its nearest shells, of twelve or more atoms, lie, as a root mean square, over a tenth of the shortest bond from their places in either grain. A hole's radius is the distance from its middle to the nearest nucleus. Counts are for one boundary.", "excess_volume_A3_per_A2": 0.06, "repeat_in_coincidence_cells": 1, "repeat's_area_A2": 69.5, "the_boundary's_plane_is": "a glide plane", "disturbed_atoms_per_nm2": 40.3, "net_bonds_missing_per_nm2": 2.9, "bonds_cut_in_separation_per_nm2": 25.9, "shortest_distances_A": {"bicrystal": {"Ni–Ni": 2.53, "Ni–Si": 2.24, "Si–Si": 2.49}, "bulk": {"Ni–Ni": 2.64, "Ni–Si": 2.26, "Si–Si": 2.65}}, "roomiest_hole's_radius_A": {"bicrystal": 1.95, "bulk": 1.93}}, "r²SCAN_sites": {"about": "The 12 most disturbed of the boundary's unlike sites, and then the bulk's.", "columns": ["element", "height_over_the_boundary_A", "in_each_repeat", "bonds", "shortest_bond_A", "mean_bond_A", "voronoi_volume_A3", "bader_charge_e"], "rows": [["Ni", 0.29, 2, 6, 2.28, 2.31, 11.1, -0.69], ["Ni", 0.24, 2, 6, 2.29, 2.35, 11.9, -0.55], ["Si", 0.6, 2, 6, 2.24, 2.33, 11.9, 0.47], ["Si", 0.58, 2, 6, 2.28, 2.35, 12.2, 0.49], ["Si", 0.8, 2, 6, 2.29, 2.41, 12.6, 0.5], ["Ni", 1.06, 2, 6, 2.26, 2.38, 11.9, -0.43], ["Si", 0.94, 2, 5, 2.26, 2.32, 12.3, 0.47], ["Ni", 1.09, 2, 7, 2.3, 2.4, 11.4, -0.47], ["Si", 1.83, 2, 6, 2.29, 2.37, 12.5, 0.42], ["Si", 1.9, 2, 6, 2.28, 2.33, 12.6, 0.56], ["Ni", 1.64, 2, 5, 2.24, 2.32, 12.0, -0.42], ["Si", 2.29, 2, 6, 2.25, 2.33, 12.2, 0.46], ["Ni", "bulk", null, 6, 2.26, 2.34, 11.5, -0.53], ["Si", "bulk", null, 6, 2.26, 2.34, 12.3, 0.53]]}, "r²SCAN_structure": {"about": "The relaxed bicrystal, in Cartesian Å. One boundary lies at z = 12.39, and the other at about 0.", "cell": [[8.266, 0.0, 0.0], [-0.454, 8.406, 0.0], [0.0, 0.0, 24.782]], "atoms": ["Ni 3.49 0.26 0.24", "Ni 7.59 0.35 0.29", "Si 1.42 1.19 0.58", "Si 6.73 2.54 0.60", "Si 5.38 5.00 0.80", "Si 2.90 6.39 0.94", "Ni 0.81 7.24 1.06", "Ni 5.00 7.32 1.09", "Ni 0.51 3.02 1.64", "Ni 4.73 3.03 1.78", "Si -0.23 5.28 1.83", "Si 2.62 3.90 1.90", "Si 7.05 7.64 2.27", "Si 4.65 0.72 2.29", "Ni 2.60 1.63 2.52", "Ni 6.77 1.53 2.59", "Ni 1.89 5.79 3.00", "Ni 6.03 5.68 3.01", "Si 1.19 8.05 3.22", "Si 4.01 6.67 3.24", "Si 0.57 2.02 3.65", "Si 5.99 3.42 3.66", "Ni 3.91 4.36 3.89", "Ni -0.16 4.30 3.91", "Ni 3.69 0.11 4.36", "Ni 7.88 0.05 4.40", "Si 5.81 0.96 4.65", "Si 2.99 2.40 4.65", "Si 7.32 6.16 5.00", "Si 1.90 4.77 5.03", "Ni 5.27 7.06 5.23", "Ni 1.18 7.03 5.27", "Ni 5.05 2.85 5.74", "Ni 0.95 2.80 5.78", "Si 7.17 3.72 6.00", "Si 4.33 5.11 6.02", "Si 3.25 7.50 6.37", "Si 0.87 0.48 6.39", "Ni 7.08 1.40 6.61", "Ni 2.99 1.36 6.65", "Ni 6.40 5.58 7.12", "Ni 2.31 5.55 7.16", "Si 5.69 7.84 7.36", "Si 0.26 6.45 7.39", "Si 5.05 1.81 7.74", "Si 2.23 3.25 7.74", "Ni 0.16 4.15 7.99", "Ni 4.35 4.10 8.03", "Ni 7.75 8.30 8.48", "Ni 3.67 8.25 8.50", "Si 2.05 0.78 8.73", "Si 7.47 2.18 8.74", "Si 3.57 5.94 9.16", "Si 6.40 4.56 9.17", "Ni 1.56 6.93 9.38", "Ni 5.69 6.82 9.39", "Ni 1.27 2.67 9.80", "Ni 5.44 2.57 9.87", "Si 3.39 3.48 10.10", "Si 0.54 4.97 10.12", "Si 5.42 0.30 10.49", "Si 7.81 7.33 10.56", "Ni 3.31 1.17 10.61", "Ni 7.53 1.18 10.75", "Ni 2.58 5.29 11.30", "Ni 6.78 5.37 11.34", "Si 4.68 6.22 11.45", "Si 2.21 7.61 11.59", "Si 1.31 1.66 11.79", "Si 6.61 3.02 11.81", "Ni 0.44 3.86 12.10", "Ni 4.55 3.94 12.15", "Ni 4.32 8.14 12.63", "Ni 0.22 8.06 12.68", "Si 6.39 7.22 12.97", "Si 1.08 5.86 12.99", "Si 2.44 3.40 13.19", "Si 4.91 2.01 13.33", "Ni 7.01 1.16 13.45", "Ni 2.81 1.09 13.48", "Ni 7.30 5.39 14.03", "Ni 3.09 5.37 14.17", "Si 8.04 3.13 14.22", "Si 5.19 4.51 14.29", "Si 0.76 0.77 14.66", "Si 3.16 7.69 14.68", "Ni 5.21 6.77 14.91", "Ni 1.04 6.88 14.98", "Ni 5.92 2.61 15.39", "Ni 1.79 2.73 15.40", "Si 6.63 0.36 15.61", "Si 3.80 1.74 15.63", "Si 7.25 6.38 16.04", "Si 1.82 4.99 16.05", "Ni 3.90 4.04 16.28", "Ni 7.97 4.10 16.30", "Ni 4.13 8.30 16.75", "Ni -0.07 8.36 16.79", "Si 2.00 7.45 17.04", "Si 4.82 6.01 17.04", "Si 0.49 2.25 17.40", "Si 5.91 3.63 17.42", "Ni 2.54 1.35 17.62", "Ni 6.63 1.38 17.66", "Ni 2.77 5.56 18.13", "Ni 6.86 5.60 18.17", "Si 0.64 4.69 18.39", "Si 3.48 3.29 18.41", "Si 4.56 0.91 18.76", "Si 6.94 7.92 18.78", "Ni 0.73 7.01 19.00", "Ni 4.82 7.05 19.04", "Ni 1.41 2.82 19.51", "Ni 5.50 2.85 19.56", "Si 2.12 0.57 19.75", "Si 7.55 1.95 19.78", "Si 5.59 5.16 20.13", "Si 2.76 6.60 20.13", "Ni 7.66 4.25 20.38", "Ni 3.46 4.31 20.42", "Ni 0.07 0.10 20.88", "Ni 4.14 0.16 20.89", "Si 5.76 7.62 21.12", "Si 0.34 6.23 21.13", "Si 4.24 2.46 21.55", "Si 1.41 3.85 21.56", "Ni 6.25 1.48 21.77", "Ni 2.12 1.59 21.79", "Ni 6.55 5.73 22.19", "Ni 2.38 5.84 22.26", "Si 4.42 4.92 22.49", "Si 7.28 3.43 22.51", "Si 2.39 8.10 22.88", "Si 0.00 1.08 22.95", "Ni 4.50 7.24 23.01", "Ni 0.28 7.22 23.14", "Ni 5.23 3.11 23.69", "Ni 1.03 3.04 23.73", "Si 3.13 2.19 23.84", "Si 5.60 0.80 23.99", "Si 6.50 6.74 24.18", "Si 1.20 5.39 24.20", "Ni 7.37 4.55 24.50", "Ni 3.27 4.47 24.54"]}, "run_times": ["search for the boundary's low forms, on the learned potential NEP89 (in LAMMPS) and the learned potential PET-MAD, 2 runs: 971 to 1,137 s each on 16 vCPUs (AMD EPYC).", "r²SCAN relaxation of the bulk, in our DFT code (8 atoms): 140 s on 16 vCPUs (AMD EPYC).", "r²SCAN relaxation of one form of the boundary, with single points of it and of the perfect crystal, in our DFT code (144 atoms): 194 s on 32 vCPUs (AMD EPYC).", "r²SCAN single points of the bicrystal and the perfect crystal, in our DFT code (144 atoms): 561 s on 32 vCPUs (AMD EPYC).", "search for the weakest cut, on the learned potential PET-MAD (144 atoms): 136 s on 16 vCPUs (Intel Xeon).", "r²SCAN relaxation and single point of the cleaved cell, in our DFT code, 2 runs (144 atoms): 802 to 1,951 s each on 32 vCPUs (AMD EPYC, Intel Xeon).", "PBEsol relaxation of the bulk, in our DFT code (8 atoms): 64 s on 16 vCPUs (AMD EPYC).", "PBEsol single points of the bicrystal and the perfect crystal, in our DFT code (144 atoms): 349 s on 32 vCPUs (AMD EPYC).", "PBEsol single point of the cleaved cell, in our DFT code (144 atoms): 357 s on 32 vCPUs (AMD EPYC).", "RPBE relaxation of the bulk, in our DFT code (8 atoms): 64 s on 16 vCPUs (AMD EPYC).", "RPBE single points of the bicrystal and the perfect crystal, in our DFT code (144 atoms): 205 s on 32 vCPUs (AMD EPYC).", "RPBE single point of the cleaved cell, in our DFT code (144 atoms): 295 s on 32 vCPUs (AMD EPYC)."]}